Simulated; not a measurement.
{"series": "Paramagnetic pairs with Ti on a site of Zr in monoclinic ZrO₂, at the charge +1", "what_changes": "its partner (a small v is a vacancy)", "about": "These values are gathered from the members' own records, and the series may have further members that aren't given here. A pair of members is compared in the methods that have both. The methods disagree on it if two put it in opposite orders, each by more than any stated margin, and it's otherwise too close to tell if one is within that margin. Signs are counted likewise. A percentage is null where the mean size is within the margin. Agreement between methods doesn't show that they're right.", "quantities": [{"quantity": "the principal hyperfine coupling of ¹⁷O, for the shell and along the axis where it's largest in HSE06, in MHz", "methods_and_checks": ["These are calculated by DFT in VASP, in HSE06, a dielectric-dependent PBE0, r²SCAN and PBEsol, all at HSE06's static structure, with no spin–orbit coupling. Even in the hybrids, a small isotropic part can be off by tens of per cent or more for that reason, as each record's tests on radicals show. Each cell has one k-point. For the same spin density a coupling goes as 1/S. Against measured couplings, HSE06's median error in size was 7% for nuclei other than transition-metal guests' own, which passed our check, and 39% for those, which missed it: d³ and d⁵ ions were too small, and the d⁷ and d⁸ ions of Co, Ni and Cu too large."], "members": [{"member": "C_O, S = 1/2", "note": "on site 2 of O's 2 kinds (3 Zr at a mean 2.09 Å in the crystal); a small coupling of Zr is rough; the PAW file's error in its metal's a is large; never the lowest charge", "HSE06": -54.2, "DD-PBE0": -52.9, "r²SCAN": -61.3, "PBEsol": -45.0}, {"member": "Ge_Zr, S = 1/2", "note": "a small coupling of Zr is rough; perhaps not the lowest state", "HSE06": -283.0, "DD-PBE0": -272.0, "r²SCAN": -302.0, "PBEsol": -209.0}, {"member": "O_i, S = 1/2", "note": "a small coupling of Zr is rough", "HSE06": -250.0, "DD-PBE0": -239.0, "r²SCAN": -254.0, "PBEsol": -185.0}, {"member": "Si_Zr, S = 1/2", "note": "a small coupling of Zr is rough; perhaps not the lowest state", "HSE06": -260.0, "DD-PBE0": -251.0, "r²SCAN": -275.0, "PBEsol": -206.0}, {"member": "v_O, S = 1/2", "note": "on site 2 of O's 2 kinds (3 Zr at a mean 2.09 Å in the crystal); a small coupling of Zr is rough; the PAW file's error in its metal's a is large", "HSE06": -9.62, "DD-PBE0": -9.7, "r²SCAN": -11.8, "PBEsol": -8.67}], "agreement": {"margin": 1.0, "all methods": {"on_each_member's_sign": {"agree": 5, "disagree": 0}, "on_each_pair's_order": {"agree": 10, "disagree": 0}}, "DD-PBE0 against HSE06": {"on_each_member's_sign": {"agree": 5, "disagree": 0}, "on_each_pair's_order": {"agree": 10, "disagree": 0}, "mean_difference": 6.44, "mean_absolute_difference_as_percent_of_the_mean_size": 3.8, "mean_absolute_difference_in_changes_between_members_as_percent_of_their_mean_size": 4.2}, "r²SCAN against HSE06": {"on_each_member's_sign": {"agree": 5, "disagree": 0}, "on_each_pair's_order": {"agree": 10, "disagree": 0}, "mean_difference": -9.46, "mean_absolute_difference_as_percent_of_the_mean_size": 5.5, "mean_absolute_difference_in_changes_between_members_as_percent_of_their_mean_size": 5.9}, "PBEsol against HSE06": {"on_each_member's_sign": {"agree": 5, "disagree": 0}, "on_each_pair's_order": {"agree": 10, "disagree": 0}, "mean_difference": 40.6, "mean_absolute_difference_as_percent_of_the_mean_size": 23.7, "mean_absolute_difference_in_changes_between_members_as_percent_of_their_mean_size": 26.8}}}, {"quantity": "the principal hyperfine coupling of ⁹¹Zr, for the shell and along the axis where it's largest in HSE06, in MHz", "methods_and_checks": ["These are calculated by DFT in VASP, in HSE06, a dielectric-dependent PBE0, r²SCAN and PBEsol, all at HSE06's static structure, with no spin–orbit coupling. Even in the hybrids, a small isotropic part can be off by tens of per cent or more for that reason, as each record's tests on radicals show. Each cell has one k-point. For the same spin density a coupling goes as 1/S. Against measured couplings, HSE06's median error in size was 7% for nuclei other than transition-metal guests' own, which passed our check, and 39% for those, which missed it: d³ and d⁵ ions were too small, and the d⁷ and d⁸ ions of Co, Ni and Cu too large."], "members": [{"member": "C_O, S = 1/2", "note": "on site 2 of O's 2 kinds (3 Zr at a mean 2.09 Å in the crystal); a small coupling of Zr is rough; the PAW file's error in its metal's a is large; never the lowest charge", "HSE06": -17.9, "DD-PBE0": -16.7, "r²SCAN": -12.0, "PBEsol": -14.2}, {"member": "Ge_Zr, S = 1/2", "note": "a small coupling of Zr is rough; perhaps not the lowest state", "HSE06": 8.16, "DD-PBE0": 7.49, "r²SCAN": 7.68, "PBEsol": 6.28}, {"member": "O_i, S = 1/2", "note": "a small coupling of Zr is rough", "HSE06": 9.85, "DD-PBE0": 8.78, "r²SCAN": 8.69, "PBEsol": 7.14}, {"member": "Si_Zr, S = 1/2", "note": "a small coupling of Zr is rough; perhaps not the lowest state", "HSE06": 14.5, "DD-PBE0": 13.0, "r²SCAN": 12.3, "PBEsol": 9.95}, {"member": "v_O, S = 1/2", "note": "on site 2 of O's 2 kinds (3 Zr at a mean 2.09 Å in the crystal); a small coupling of Zr is rough; the PAW file's error in its metal's a is large", "HSE06": -6.75, "DD-PBE0": -7.16, "r²SCAN": -7.27, "PBEsol": -9.87}], "agreement": {"margin": 1.0, "all methods": {"on_each_member's_sign": {"agree": 5, "disagree": 0}, "on_each_pair's_order": {"agree": 9, "disagree": 0, "too_close_to_tell": 1}}, "DD-PBE0 against HSE06": {"on_each_member's_sign": {"agree": 5, "disagree": 0}, "on_each_pair's_order": {"agree": 10, "disagree": 0}, "mean_difference": -0.49, "mean_absolute_difference_as_percent_of_the_mean_size": 8.5, "mean_absolute_difference_in_changes_between_members_as_percent_of_their_mean_size": 7.4}, "r²SCAN against HSE06": {"on_each_member's_sign": {"agree": 5, "disagree": 0}, "on_each_pair's_order": {"agree": 10, "disagree": 0}, "mean_difference": 0.308, "mean_absolute_difference_as_percent_of_the_mean_size": 17.9, "mean_absolute_difference_in_changes_between_members_as_percent_of_their_mean_size": 20.7}, "PBEsol against HSE06": {"on_each_member's_sign": {"agree": 5, "disagree": 0}, "on_each_pair's_order": {"agree": 9, "disagree": 0, "too_close_to_tell": 1}, "mean_difference": -1.71, "mean_absolute_difference_as_percent_of_the_mean_size": 27.9, "mean_absolute_difference_in_changes_between_members_as_percent_of_their_mean_size": 21.8}}}]}